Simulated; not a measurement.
{"series": "Adsorption of single atoms on amorphous HfO₂ with 6.7 OH per nm²", "what_changes": "the element", "about": "These values are gathered from the members' own records, and the series may have further members that aren't given here. A pair of members is compared in the methods that have both. The methods disagree on it if two put it in opposite orders, each by more than any stated margin, and it's otherwise too close to tell if one is within that margin. Signs are counted likewise. A percentage is null where the mean size is within the margin. Agreement between methods doesn't show that they're right.", "quantities": [{"quantity": "adsorption energy, in eV", "methods_and_checks": ["Plane-wave PAW DFT, with one adsorbate in a periodic slab's cell. A learned potential proposed the poses, r²SCAN+rVV10 relaxed the best, and the other functionals took its lowest structure, which they relaxed again on metals and left as it was elsewhere, so another form may be lower in them. Each value is for the lowest structure found in which the adsorbate stays whole, counted from the clean slab and the free adsorbate, and is negative for binding. A member that reacted in every start, or in effect in its lowest structure, is missing. Reactions weren't searched for and no barrier was calculated, so a member with no remark on a lower product may be only metastable too. Members can also differ in their cell, as each one's coverage shows, and unlike surfaces in their slab's thickness and in how fully they're ended."], "members": [{"member": "H", "note": "0.8 per nm²; H bonded to the surface's O at 0.96 Å, reaching below the outermost atoms; its class is unchecked against measurements", "r²SCAN+rVV10": -0.72, "rev-vdW-DF2": -0.75, "RPBE-D3": -0.58, "HSE06-D3": -0.71, "ωB97M-V": -0.45}, {"member": "N", "note": "0.8 per nm²; N bonded to the surface's Hf at 2.19 Å, with 1 Hf–O bond of the slab opened, reaching below the outermost atoms; its class is unchecked against measurements", "r²SCAN+rVV10": -1.67, "rev-vdW-DF2": -1.94, "RPBE-D3": -1.67, "HSE06-D3": -1.7, "ωB97M-V": -1.45}, {"member": "O", "note": "0.8 per nm²; O bonded to the surface's Hf at 2.15 Å, with 1 Hf–O bond of the slab opened, reaching below the outermost atoms; its class is unchecked against measurements", "r²SCAN+rVV10": -2.64, "rev-vdW-DF2": -2.89, "RPBE-D3": -2.43, "HSE06-D3": -2.41, "ωB97M-V": -2.43}, {"member": "F", "note": "0.8 per nm²; F bonded to the surface's Hf at 1.97 Å, reaching below the outermost atoms; its class is unchecked against measurements", "r²SCAN+rVV10": -2.95, "rev-vdW-DF2": -3.08, "RPBE-D3": -2.76, "HSE06-D3": -2.6, "ωB97M-V": -2.52}, {"member": "S", "note": "0.8 per nm²; S bonded to the surface's O at 1.74 Å, with 1 O–H bond of the slab opened, reaching below the outermost atoms; its class is unchecked against measurements", "r²SCAN+rVV10": -2.21, "rev-vdW-DF2": -2.26, "RPBE-D3": -1.93, "HSE06-D3": -2.22, "ωB97M-V": -2.05}, {"member": "Cl", "note": "0.8 per nm²; Cl bonded to the surface's Hf at 2.54 Å, reaching below the outermost atoms; its class is unchecked against measurements", "r²SCAN+rVV10": -1.58, "rev-vdW-DF2": -1.48, "RPBE-D3": -1.36, "HSE06-D3": -1.41, "ωB97M-V": -1.15}, {"member": "Br", "note": "0.8 per nm²; Br bonded to the surface's Hf at 2.76 Å, reaching below the outermost atoms; its class is unchecked against measurements; its own record has a doubt", "r²SCAN+rVV10": -1.14, "rev-vdW-DF2": -1.0, "RPBE-D3": -0.9, "HSE06-D3": -1.0}], "agreement": {"margin": 0.05, "all methods": {"on_each_member's_sign": {"agree": 7, "disagree": 0}, "on_each_pair's_order": {"agree": 21, "disagree": 0}}, "rev-vdW-DF2 against r²SCAN+rVV10": {"on_each_member's_sign": {"agree": 7, "disagree": 0}, "on_each_pair's_order": {"agree": 21, "disagree": 0}, "mean_difference": -0.07, "mean_absolute_difference_as_percent_of_the_mean_size": 7.5, "mean_absolute_difference_in_changes_between_members_as_percent_of_their_mean_size": 19.7}, "RPBE-D3 against r²SCAN+rVV10": {"on_each_member's_sign": {"agree": 7, "disagree": 0}, "on_each_pair's_order": {"agree": 21, "disagree": 0}, "mean_difference": 0.183, "mean_absolute_difference_as_percent_of_the_mean_size": 9.9, "mean_absolute_difference_in_changes_between_members_as_percent_of_their_mean_size": 10.4}, "HSE06-D3 against r²SCAN+rVV10": {"on_each_member's_sign": {"agree": 7, "disagree": 0}, "on_each_pair's_order": {"agree": 21, "disagree": 0}, "mean_difference": 0.123, "mean_absolute_difference_as_percent_of_the_mean_size": 7.3, "mean_absolute_difference_in_changes_between_members_as_percent_of_their_mean_size": 17.2}, "ωB97M-V against r²SCAN+rVV10": {"on_each_member's_sign": {"agree": 6, "disagree": 0}, "on_each_pair's_order": {"agree": 15, "disagree": 0}, "mean_difference": 0.287, "mean_absolute_difference_as_percent_of_the_mean_size": 14.6, "mean_absolute_difference_in_changes_between_members_as_percent_of_their_mean_size": 13.9}}}]}